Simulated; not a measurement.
{"material": "P4₂/nmc HfO₂(100) on P4₂/mnm TiO₂(110)", "family": "junctions of semiconductors and insulators", "design": {"substrate": "TiO2", "film": "HfO2 P4_2/nmc", "fit": 1}, "method": "One abrupt interface between two stoichiometric slabs in vacuum, at 0 K, with the film strained to the substrate. Indices are on the axes of each space group's standard setting. Each crystal was relaxed beforehand in r²SCAN+rVV10 in VASP. The learned potential PET-MAD ranked its faces and endings, and with D3 chose the arrangement, and but for magnetic metals and some other magnets set the film's thinning and inner displacements and each slab's far face, which DFT holds as they are. r²SCAN+rVV10 in our DFT code (PAW, 480 eV, dipole correction) relaxed up to 6 Å on each side of the interface, and the same atoms of each slab alone, for up to three pairs of endings. The values are those of the pair with the highest work of separation less the cost of its two cuts, which is the potential's less what the bare slabs gain in DFT. Band edges are those of the unstrained bulk crystals in HSE06, plus any spin–orbit shift from r²SCAN in VASP, lined up by the atoms' potentials in each slab's middle, and followed to the interface along any field there.", "check_against_measurements": {"summary": "The valence offsets were compared with published measurements on 103 pairs, whatever face was measured, and the conduction offsets on 40, many of them derived from measured gaps. They were 0.91 and 0.93 eV off (root mean square). Half of the valence offsets were within 0.38 eV, but 19 missed by over 1 eV, and the worst by 3.9 eV. Sorted afterwards, those with a face that is said to be made neutral by a partly filled plane, or with a warning of a field, did no better than predicting no change, and those with a gap of over 6 eV were about 1.2 eV off. The work and the dipole are unchecked. About a fifth of the library was added after this comparison: most of its magnets, ordered alloys and semimetals, every crystal of over 24 atoms, and those with Pr, Nd or a noble gas.", "properties": {"valence offset": {"bar": "missed, with a mean error in a change of 0.92 eV, against a bar of 0.35 and 1.76 for predicting no change", "least_change_taken_as_resolved": "0.95 eV"}, "conduction offset": {"bar": "missed, with a mean error in a change of 0.70 eV, against a bar of 0.35 and 1.42 for predicting no change", "least_change_taken_as_resolved": "0.95 eV"}}}, "warnings": ["Nothing tests how far the two crystals would react in time, or whether this interface could be grown. Other faces, endings or oxygen contents can give very different values."], "caution": "Some of these results are doubtful; see the notes after them.", "substrate": {"formula": "TiO2", "space_group": "P4_2/mnm", "lattice_lengths_A": [4.587, 4.587, 2.957], "face": "(110)", "cells_in_the_ending": 1, "outer_planes_before_relaxing": "O, Ti₂O₂ at 1.3 Å, O at 2.5 Å", "on_the_relaxed_bare_face": "each element's outermost atom lies at a depth of 0.0 Å for O and 1.1 Å for Ti", "hse06_gap_eV": 3.37, "r2scan_rvv10_gap_without_spin_orbit_coupling_eV": 2.21, "spin_orbit_coupling_included": false, "bare_ionisation_energy_eV": 8.07, "bare_electron_affinity_eV": 4.69}, "film": {"formula": "HfO2", "space_group": "P4_2/nmc", "lattice_lengths_A": [3.564, 3.564, 5.152], "face": "(100)", "cells_in_the_ending": 1, "outer_planes_before_relaxing": "HfO₂, HfO₂ at 1.8 Å", "on_the_relaxed_bare_face": "each element's outermost atom lies at a depth of 0.0 Å for O and 0.3 Å for Hf", "note": "The lattice lengths are the unstrained crystal's, and the bare levels the strained film's.", "hse06_gap_eV": 6.3, "r2scan_rvv10_gap_without_spin_orbit_coupling_eV": 5.16, "spin_orbit_coupling_included": true, "bare_ionisation_energy_eV": 7.07, "bare_electron_affinity_eV": 0.76}, "fit": "3 cells of HfO₂(100) on 3 of TiO₂(110), with [011] along [1-10], in 57.6 Å² and 207 atoms; the film is strained by +3.9% and +0.5% in the plane and −1.7% along its normal", "values": {"valence_offset_eV": -0.46, "conduction_offset_eV": 2.47, "work_of_separation_J_per_m2": 1.47, "shortest_distance_across_A": 1.73, "interface_dipole_eV": -1.46, "alignment": "straddling (type I), with the lower conduction edge in TiO₂ and the higher valence edge in TiO₂"}, "standard_errors": {}, "definitions": {"valence_offset_eV": "The film's valence edge less the substrate's.", "conduction_offset_eV": "The film's conduction edge less the substrate's.", "work_of_separation_J_per_m2": "The energy to part the interface into two relaxed slabs, with the film still strained.", "shortest_distance_across_A": "The shortest distance between an atom of the substrate and one of the film.", "interface_dipole_eV": "How far joining raises the film's levels against the substrate's, from where a common vacuum level puts them."}, "search": ["the learned potential PET-MAD, with D3's dispersion, relaxed 32 placings, and has a work of separation of 1.58 J/m² for this one", "TiO₂ ends, before relaxing and in one cell of its face, in O, Ti₂O₂ at 1.3 Å, O at 2.5 Å", "HfO₂ ends, before relaxing and in one cell of its face, in HfO₂, HfO₂ at 1.8 Å"], "other_endings": [], "bonding": "shortest distance across 1.73 Å (O–Ti, the film's atom first); contacts within 1.17 times their covalent radii and 0.7 Å of both atoms' shortest: O–Ti 1.7 per nm² at 1.73 Å, Hf–O 3.5 per nm² at 2.13–2.21 Å", "structure": {"cell_A": [[0.0, 6.488, 0.0], [-8.872, 0.0, 0.0], [0.0, 0.0, 51.84]], "symbols": "O Ti Ti O O O O Ti Ti O O O O Ti Ti O O O O Ti Ti O O O O Ti Ti O O O O Ti Ti O O O O Ti Ti O O O O Ti Ti O O O O Ti Ti O O O O Ti Ti O O O O Ti Ti O O O O Ti Ti O O O O Ti Ti O O O O Ti Ti O O O O Ti Ti O O O O Ti Ti O O O O Ti Ti O O O O Ti Ti O O O Hf O O Hf O O Hf O O Hf O O Hf O O Hf O O Hf O O Hf O O Hf O O Hf O O Hf O O Hf O O Hf O O Hf O O Hf O O Hf O O Hf O O Hf O O Hf O O Hf O O Hf O O Hf O O Hf O O Hf O O Hf O O Hf O O Hf O O Hf O O Hf O O Hf O O Hf O O Hf O O Hf O O", "substrate_atoms": 108, "positions_from_the_learned_potential_A": [[-5.9, 6.48, 6.68], [-5.91, 3.24, 8.14], [-4.42, 0.0, 7.74], [-4.43, 2.03, 7.81], [-4.43, 4.46, 7.82], [-5.91, 0.0, 9.22], [-5.91, 3.24, 9.93], [-5.9, 6.49, 11.07], [-4.44, 3.24, 11.29], [-4.44, 5.19, 11.18], [-4.44, 1.3, 11.18], [-5.91, 3.24, 12.47], [-5.91, 0.0, 13.17], [-5.91, 3.24, 14.44], [-4.44, 0.0, 14.44], [-4.44, 1.97, 14.44], [-4.44, 4.51, 14.44], [-5.91, 0.0, 15.71], [-5.91, 3.24, 16.42], [-5.91, 0.0, 17.69], [-4.44, 3.24, 17.69], [-4.44, 5.22, 17.69], [-4.44, 1.27, 17.69], [-5.91, 3.24, 18.96], [-5.91, 0.0, 19.66], [-5.93, 3.26, 20.94], [-4.44, 0.01, 20.76], [-4.42, 1.97, 20.94], [-4.43, 4.52, 20.91], [-5.87, 6.47, 22.15], [-5.83, 3.26, 22.94], [-5.93, 0.05, 23.93], [-4.47, 3.29, 24.21], [-4.43, 5.25, 24.38], [-4.46, 1.24, 24.35], [-6.06, 3.46, 25.53], [-2.95, 6.48, 6.68], [-2.95, 3.24, 8.14], [-1.46, 0.0, 7.74], [-1.47, 2.03, 7.81], [-1.47, 4.46, 7.82], [-2.96, 0.0, 9.22], [-2.96, 3.24, 9.93], [-2.95, 6.49, 11.07], [-1.48, 3.24, 11.29], [-1.48, 5.19, 11.18], [-1.48, 1.3, 11.18], [-2.96, 3.24, 12.47], [-2.96, 0.0, 13.17], [-2.96, 3.24, 14.44], [-1.48, 0.0, 14.44], [-1.48, 1.97, 14.44], [-1.48, 4.51, 14.44], [-2.96, 0.0, 15.71], [-2.96, 3.24, 16.42], [-2.96, 0.0, 17.69], [-1.48, 3.24, 17.69], [-1.48, 5.22, 17.69], [-1.48, 1.27, 17.69], [-2.96, 3.24, 18.96], [-2.96, 0.0, 19.66], [-2.98, 3.25, 20.96], [-1.44, 0.01, 20.94], [-1.51, 1.97, 20.97], [-1.5, 4.52, 20.94], [-2.98, 6.45, 22.2], [-3.03, 3.3, 23.0], [-2.96, 6.47, 24.0], [-1.51, 3.2, 24.41], [-1.54, 5.24, 24.39], [-1.53, 1.25, 24.17], [-2.94, 2.98, 25.62], [-8.86, 6.48, 6.68], [-8.87, 3.24, 8.14], [-7.38, 0.0, 7.74], [-7.39, 2.03, 7.81], [-7.39, 4.46, 7.82], [-8.87, 0.0, 9.22], [-8.87, 3.24, 9.93], [-8.86, 6.49, 11.07], [-7.39, 3.24, 11.29], [-7.39, 5.19, 11.18], [-7.39, 1.3, 11.18], [0.0, 3.24, 12.47], [0.0, 0.0, 13.17], [0.0, 3.24, 14.44], [-7.39, 0.0, 14.44], [-7.39, 1.97, 14.44], [-7.39, 4.51, 14.44], [0.0, 0.0, 15.71], [0.0, 3.24, 16.42], [0.0, 0.0, 17.69], [-7.39, 3.24, 17.69], [-7.39, 5.22, 17.69], [-7.39, 1.27, 17.69], [0.0, 3.24, 18.96], [0.0, 0.0, 19.66], [-0.03, 3.26, 21.03], [-7.46, 0.03, 20.92], [-7.38, 1.97, 20.96], [-7.38, 4.52, 20.95], [-0.01, 6.48, 22.17], [-0.06, 3.29, 22.9], [-8.87, 0.01, 24.32], [-7.45, 3.27, 24.25], [-7.36, 5.27, 24.14], [-7.3, 1.32, 24.08], [-8.86, 3.21, 25.4], [-0.46, 6.21, 44.85], [-2.58, 6.41, 45.16], [-1.25, 1.97, 45.13], [-3.42, 5.21, 43.62], [-1.27, 5.06, 43.38], [-8.69, 0.82, 43.32], [-0.15, 0.01, 41.43], [-2.18, 0.4, 41.42], [-0.84, 2.64, 41.6], [-3.18, 5.6, 39.79], [-1.11, 5.31, 39.79], [-8.48, 0.98, 39.79], [-0.16, 0.09, 38.04], [-2.24, 0.38, 38.04], [-0.78, 2.54, 38.04], [-3.18, 5.6, 36.29], [-1.11, 5.31, 36.28], [-8.48, 0.98, 36.29], [-0.16, 0.09, 34.54], [-2.24, 0.38, 34.53], [-0.78, 2.54, 34.53], [-3.18, 5.6, 32.78], [-1.11, 5.31, 32.78], [-8.48, 0.98, 32.78], [-0.16, 0.09, 31.05], [-2.14, 0.44, 31.29], [-0.75, 2.55, 30.96], [-3.44, 5.39, 28.98], [-1.31, 5.37, 29.3], [-8.19, 0.7, 29.24], [-0.55, 0.12, 27.74], [-2.61, 0.17, 27.37], [-1.04, 2.17, 27.84], [-3.42, 1.89, 44.85], [-5.53, 2.08, 45.16], [-4.21, 4.13, 45.13], [-6.38, 0.89, 43.62], [-4.23, 0.73, 43.38], [-2.77, 2.98, 43.32], [-3.1, 2.17, 41.43], [-5.14, 2.56, 41.42], [-3.8, 4.8, 41.6], [-6.14, 1.27, 39.79], [-4.07, 0.98, 39.79], [-2.56, 3.14, 39.79], [-3.12, 2.25, 38.04], [-5.2, 2.54, 38.04], [-3.74, 4.7, 38.04], [-6.14, 1.27, 36.29], [-4.07, 0.98, 36.28], [-2.56, 3.14, 36.29], [-3.12, 2.25, 34.54], [-5.2, 2.54, 34.53], [-3.74, 4.7, 34.53], [-6.14, 1.27, 32.78], [-4.07, 0.98, 32.78], [-2.56, 3.14, 32.78], [-3.07, 2.17, 31.04], [-5.22, 2.53, 30.98], [-3.91, 4.9, 30.95], [-6.06, 1.2, 29.41], [-3.95, 0.91, 29.44], [-2.73, 3.25, 29.3], [-3.24, 2.21, 27.6], [-5.39, 1.97, 27.61], [-4.19, 4.23, 27.53], [-6.38, 4.05, 44.85], [-8.49, 4.25, 45.16], [-7.16, 6.3, 45.13], [-0.46, 3.05, 43.62], [-7.18, 2.89, 43.38], [-5.73, 5.14, 43.32], [-6.06, 4.33, 41.43], [-8.1, 4.72, 41.42], [-6.75, 0.48, 41.6], [-0.23, 3.44, 39.79], [-7.02, 3.15, 39.79], [-5.52, 5.31, 39.79], [-6.08, 4.41, 38.04], [-8.15, 4.7, 38.04], [-6.7, 0.38, 38.04], [-0.23, 3.44, 36.29], [-7.02, 3.15, 36.28], [-5.52, 5.31, 36.29], [-6.08, 4.41, 34.54], [-8.15, 4.7, 34.53], [-6.7, 0.38, 34.53], [-0.23, 3.44, 32.78], [-7.02, 3.15, 32.78], [-5.52, 5.31, 32.78], [-6.09, 4.5, 31.0], [-8.19, 4.7, 30.99], [-6.63, 0.26, 31.14], [-0.3, 3.54, 29.16], [-7.05, 3.06, 29.28], [-5.74, 5.45, 29.07], [-6.22, 3.92, 27.55], [-8.19, 4.72, 27.72], [-8.57, 0.28, 26.0]], "relaxed_positions_A": [[-5.9, 6.48, 6.68], [-5.91, 3.24, 8.14], [-4.42, 0.0, 7.74], [-4.43, 2.03, 7.81], [-4.43, 4.46, 7.82], [-5.91, 0.0, 9.22], [-5.91, 3.24, 9.93], [-5.9, 6.49, 11.07], [-4.44, 3.24, 11.29], [-4.44, 5.19, 11.18], [-4.44, 1.3, 11.18], [-5.91, 3.24, 12.47], [-5.91, 0.0, 13.17], [-5.91, 3.24, 14.44], [-4.44, 0.0, 14.44], [-4.44, 1.97, 14.44], [-4.44, 4.51, 14.44], [-5.91, 0.0, 15.71], [-5.91, 3.24, 16.42], [-5.91, 0.0, 17.69], [-4.44, 3.24, 17.69], [-4.44, 5.22, 17.69], [-4.44, 1.27, 17.69], [-5.91, 3.24, 18.96], [-5.91, 0.0, 19.66], [-5.92, 3.26, 20.97], [-4.43, 0.01, 20.78], [-4.43, 1.96, 20.94], [-4.44, 4.52, 20.91], [-5.87, 6.47, 22.15], [-5.83, 3.26, 22.93], [-5.94, 0.04, 23.94], [-4.49, 3.28, 24.27], [-4.44, 5.25, 24.37], [-4.47, 1.24, 24.34], [-6.04, 3.44, 25.51], [-2.95, 6.48, 6.68], [-2.95, 3.24, 8.14], [-1.46, 0.0, 7.74], [-1.47, 2.03, 7.81], [-1.47, 4.46, 7.82], [-2.96, 0.0, 9.22], [-2.96, 3.24, 9.93], [-2.95, 6.49, 11.07], [-1.48, 3.24, 11.29], [-1.48, 5.19, 11.18], [-1.48, 1.3, 11.18], [-2.96, 3.24, 12.47], [-2.96, 0.0, 13.17], [-2.96, 3.24, 14.44], [-1.48, 0.0, 14.44], [-1.48, 1.97, 14.44], [-1.48, 4.51, 14.44], [-2.96, 0.0, 15.71], [-2.96, 3.24, 16.42], [-2.96, 0.0, 17.69], [-1.48, 3.24, 17.69], [-1.48, 5.22, 17.69], [-1.48, 1.27, 17.69], [-2.96, 3.24, 18.96], [-2.96, 0.0, 19.66], [-2.97, 3.26, 21.02], [-1.44, 0.01, 20.95], [-1.5, 1.97, 20.96], [-1.5, 4.52, 20.93], [-2.98, 6.45, 22.21], [-3.02, 3.3, 22.98], [-2.97, 6.47, 24.02], [-1.53, 3.21, 24.39], [-1.54, 5.24, 24.38], [-1.54, 1.24, 24.18], [-2.96, 2.98, 25.59], [-8.86, 6.48, 6.68], [-8.87, 3.24, 8.14], [-7.38, 0.0, 7.74], [-7.39, 2.03, 7.81], [-7.39, 4.46, 7.82], [-8.87, 0.0, 9.22], [-8.87, 3.24, 9.93], [-8.86, 6.49, 11.07], [-7.39, 3.24, 11.29], [-7.39, 5.19, 11.18], [-7.39, 1.3, 11.18], [0.0, 3.24, 12.47], [0.0, 0.0, 13.17], [0.0, 3.24, 14.44], [-7.39, 0.0, 14.44], [-7.39, 1.97, 14.44], [-7.39, 4.51, 14.44], [0.0, 0.0, 15.71], [0.0, 3.24, 16.42], [0.0, 0.0, 17.69], [-7.39, 3.24, 17.69], [-7.39, 5.22, 17.69], [-7.39, 1.27, 17.69], [0.0, 3.24, 18.96], [0.0, 0.0, 19.66], [-0.01, 3.26, 21.01], [-7.45, 0.02, 20.93], [-7.38, 1.97, 20.96], [-7.38, 4.52, 20.95], [-0.01, 6.48, 22.17], [-0.05, 3.29, 22.89], [-8.87, 0.02, 24.32], [-7.48, 3.27, 24.23], [-7.36, 5.27, 24.15], [-7.3, 1.31, 24.08], [-8.87, 3.21, 25.39], [-0.45, 6.22, 44.84], [-2.57, 6.42, 45.16], [-1.24, 1.98, 45.13], [-3.41, 5.22, 43.62], [-1.26, 5.06, 43.38], [-8.68, 0.83, 43.32], [-0.14, 0.02, 41.43], [-2.17, 0.41, 41.41], [-0.83, 2.65, 41.6], [-3.17, 5.61, 39.79], [-1.1, 5.32, 39.79], [-8.47, 0.99, 39.79], [-0.15, 0.1, 38.04], [-2.23, 0.38, 38.03], [-0.77, 2.55, 38.03], [-3.17, 5.61, 36.28], [-1.1, 5.32, 36.28], [-8.47, 0.99, 36.28], [-0.15, 0.1, 34.53], [-2.23, 0.38, 34.53], [-0.77, 2.55, 34.53], [-3.17, 5.61, 32.78], [-1.1, 5.32, 32.78], [-8.47, 0.99, 32.78], [-0.15, 0.1, 31.06], [-2.13, 0.43, 31.28], [-0.75, 2.54, 30.95], [-3.44, 5.39, 28.98], [-1.32, 5.37, 29.3], [-8.18, 0.69, 29.23], [-0.55, 0.11, 27.75], [-2.62, 0.17, 27.35], [-1.06, 2.16, 27.86], [-3.41, 1.89, 44.84], [-5.52, 2.09, 45.16], [-4.2, 4.14, 45.13], [-6.37, 0.89, 43.62], [-4.22, 0.74, 43.38], [-2.76, 2.99, 43.32], [-3.09, 2.18, 41.43], [-5.13, 2.57, 41.41], [-3.79, 4.81, 41.6], [-6.13, 1.28, 39.79], [-4.06, 0.99, 39.79], [-2.55, 3.15, 39.79], [-3.11, 2.26, 38.04], [-5.19, 2.55, 38.03], [-3.73, 4.71, 38.03], [-6.13, 1.28, 36.28], [-4.06, 0.99, 36.28], [-2.55, 3.15, 36.28], [-3.11, 2.26, 34.53], [-5.19, 2.55, 34.53], [-3.73, 4.71, 34.53], [-6.13, 1.28, 32.78], [-4.06, 0.99, 32.78], [-2.55, 3.15, 32.78], [-3.07, 2.17, 31.06], [-5.22, 2.53, 30.98], [-3.91, 4.92, 30.94], [-6.06, 1.19, 29.42], [-3.93, 0.92, 29.42], [-2.73, 3.26, 29.32], [-3.25, 2.2, 27.64], [-5.4, 1.96, 27.62], [-4.19, 4.21, 27.52], [-6.37, 4.06, 44.84], [-8.48, 4.26, 45.16], [-7.15, 6.3, 45.13], [-0.45, 3.06, 43.62], [-7.17, 2.9, 43.38], [-5.72, 5.15, 43.32], [-6.05, 4.34, 41.43], [-8.09, 4.73, 41.41], [-6.74, 0.48, 41.6], [-0.22, 3.44, 39.79], [-7.01, 3.15, 39.79], [-5.51, 5.31, 39.79], [-6.07, 4.42, 38.04], [-8.14, 4.71, 38.03], [-6.69, 0.39, 38.03], [-0.22, 3.44, 36.28], [-7.01, 3.15, 36.28], [-5.51, 5.31, 36.28], [-6.07, 4.42, 34.53], [-8.14, 4.71, 34.53], [-6.69, 0.39, 34.53], [-0.22, 3.44, 32.78], [-7.01, 3.15, 32.78], [-5.51, 5.31, 32.78], [-6.09, 4.5, 31.02], [-8.19, 4.7, 30.99], [-6.63, 0.26, 31.14], [-0.3, 3.53, 29.17], [-7.06, 3.05, 29.29], [-5.74, 5.44, 29.06], [-6.23, 3.92, 27.58], [-8.19, 4.71, 27.72], [-8.58, 0.28, 26.01]], "largest_force_eV_per_A": 0.076}, "notes_on_the_results": {"warnings": ["The joined cell has rearranged, moving an atom of O in HfO₂ by 2.4 Å, and another search could end elsewhere."]}, "run_times": ["structure search with the learned potential PET-MAD and D3 (207 atoms): 454 s on 16 vCPUs (AMD EPYC).", "r²SCAN+rVV10 potentials and edges of a bulk crystal in our DFT code, 2 runs (6 atoms): 4 s each on 16 vCPUs (AMD EPYC).", "HSE06 band edges of a bulk crystal in our DFT code, 2 runs (6 atoms): 6 to 7 s each on 16 vCPUs (AMD EPYC).", "r²SCAN+rVV10 relaxation of a slab in our DFT code, 3 runs (99 to 207 atoms): 79 to 904 s each on 16 vCPUs (AMD EPYC).", "r²SCAN+rVV10 single point of a slab in our DFT code, 3 runs (99 to 207 atoms): 55 to 1,439 s each on 16 vCPUs (AMD EPYC, Intel Xeon)."]}